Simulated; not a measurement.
{"material": "Cc Cu₂SiS₃(010) on Cmc2₁ K₂Se₃(100)", "family": "junctions of semiconductors and insulators", "design": {"substrate": "K2Se3", "film": "Cu2SiS3", "fit": 1}, "method": "One abrupt interface between two stoichiometric slabs in vacuum, at 0 K, with the film strained to the substrate. Indices are on the axes of each space group's standard setting. Each crystal was relaxed beforehand in r²SCAN+rVV10 in VASP. The learned potential PET-MAD ranked its faces and endings, and with D3 chose the arrangement, and but for magnetic metals and some other magnets set the film's thinning and inner displacements and each slab's far face, which DFT holds as they are. r²SCAN+rVV10 in our DFT code (PAW, 480 eV, dipole correction) relaxed up to 6 Å on each side of the interface, and the same atoms of each slab alone, for up to three pairs of endings. The values are those of the pair with the highest work of separation less the cost of its two cuts, which is the potential's less what the bare slabs gain in DFT. Band edges are those of the unstrained bulk crystals in HSE06, plus any spin–orbit shift from r²SCAN in VASP, lined up by the atoms' potentials in each slab's middle, and followed to the interface along any field there.", "check_against_measurements": {"summary": "The valence offsets were compared with published measurements on 103 pairs, whatever face was measured, and the conduction offsets on 40, many of them derived from measured gaps. They were 0.91 and 0.93 eV off (root mean square). Half of the valence offsets were within 0.38 eV, but 19 missed by over 1 eV, and the worst by 3.9 eV. Sorted afterwards, those with a face that is said to be made neutral by a partly filled plane, or with a warning of a field, did no better than predicting no change, and those with a gap of over 6 eV were about 1.2 eV off. The work and the dipole are unchecked. About a fifth of the library was added after this comparison: most of its magnets, ordered alloys and semimetals, every crystal of over 24 atoms, and those with Pr, Nd or a noble gas.", "properties": {"valence offset": {"bar": "missed, with a mean error in a change of 0.92 eV, against a bar of 0.35 and 1.76 for predicting no change", "least_change_taken_as_resolved": "0.95 eV"}, "conduction offset": {"bar": "missed, with a mean error in a change of 0.70 eV, against a bar of 0.35 and 1.42 for predicting no change", "least_change_taken_as_resolved": "0.95 eV"}}}, "known_limit": "Our DFT code often warns that a k-mesh, which is shifted off Γ, lacks the crystal's symmetry. For 107 bulk crystals with that warning, the HSE06 gaps were within 0.1 eV of VASP's. Its effect on the slabs is untested.", "warnings": ["Nothing tests how far the two crystals would react in time, or whether this interface could be grown. Other faces, endings or oxygen contents can give very different values."], "caution": "Some of these results are doubtful; see the notes after them.", "substrate": {"formula": "K2Se3", "space_group": "Cmc2_1", "lattice_lengths_A": [7.626, 10.361, 7.578], "face": "(100)", "cells_in_the_ending": 1, "outer_planes_before_relaxing": "Se₂, K₄Se₂ at 1.9 Å (the cut goes through a plane of Se₄, and leaves it partly filled, with Se₂)", "on_the_relaxed_bare_face": "each element's outermost atom lies at a depth of 0.0 Å for Se and 1.6 Å for K", "hse06_gap_eV": 1.48, "r2scan_rvv10_gap_without_spin_orbit_coupling_eV": 0.92, "spin_orbit_coupling_included": true, "bare_ionisation_energy_eV": 5.68, "bare_electron_affinity_eV": 4.2}, "film": {"formula": "Cu2SiS3", "space_group": "Cc", "lattice_lengths_A": [6.284, 11.067, 6.266], "face": "(010)", "cells_in_the_ending": 1, "outer_planes_before_relaxing": "CuSiS₂, Cu₂S₂ at 1.9 Å", "on_the_relaxed_bare_face": "each element's outermost atom lies at a depth of 0.0 Å for S, 0.8 Å for Cu and 0.8 Å for Si", "note": "The lattice lengths are the unstrained crystal's, and the bare levels the strained film's.", "hse06_gap_eV": 2.51, "r2scan_rvv10_gap_without_spin_orbit_coupling_eV": 1.66, "spin_orbit_coupling_included": true, "bare_ionisation_energy_eV": 6.06, "bare_electron_affinity_eV": 3.56}, "fit": "2 cells of Cu₂SiS₃(010) on 1 of K₂Se₃(100), with [101] along [001], in 78.5 Å² and 156 atoms; the film is strained by +3.1% and +1.8% in the plane and −1.7% along its normal", "values": {"valence_offset_eV": 0.71, "conduction_offset_eV": 1.74, "work_of_separation_J_per_m2": 0.76, "shortest_distance_across_A": 2.33, "interface_dipole_eV": 1.1, "alignment": "staggered (type II), with the lower conduction edge in K₂Se₃ and the higher valence edge in Cu₂SiS₃"}, "standard_errors": {"valence_offset_eV": 0.2, "conduction_offset_eV": 0.2, "interface_dipole_eV": 0.2}, "definitions": {"valence_offset_eV": "The film's valence edge less the substrate's.", "conduction_offset_eV": "The film's conduction edge less the substrate's.", "work_of_separation_J_per_m2": "The energy to part the interface into two relaxed slabs, with the film still strained.", "shortest_distance_across_A": "The shortest distance between an atom of the substrate and one of the film.", "interface_dipole_eV": "How far joining raises the film's levels against the substrate's, from where a common vacuum level puts them.", "standard_errors": "Rough allowances for tied endings, a field in a slab, charge in r²SCAN's bands or a semimetal's gap on the k-mesh. They aren't statistical, and leave out the method's own error."}, "search": ["the learned potential PET-MAD, with D3's dispersion, relaxed 32 placings, and has a work of separation of 0.82 J/m² for this one", "K₂Se₃ ends, before relaxing and in one cell of its face, in Se₂, K₄Se₂ at 1.9 Å (the cut goes through a plane of Se₄, and leaves it partly filled, with Se₂)", "Cu₂SiS₃ ends, before relaxing and in one cell of its face, in CuSiS₂, Cu₂S₂ at 1.9 Å"], "other_endings": [], "bonding": "shortest distance across 2.33 Å (Si–Se, the film's atom first); contacts within 1.17 times their covalent radii and 0.7 Å of both atoms' shortest: Si–Se 2.5 per nm² at 2.33–2.36 Å, S–K 6.4 per nm² at 3.15–3.48 Å, Cu–K 1.3 per nm² at 3.48 Å", "structure": {"cell_A": [[7.578, 0.0, 0.0], [0.0, 10.361, 0.0], [0.0, 0.0, 57.6]], "symbols": "Se Se K K K K Se Se Se Se Se Se K K K K Se Se Se Se Se Se K K K K Se Se Se Se Se Se K K K K Se Se Se Se Se Se K K K K Se Se Se Se Se Se K K K K Se Se Se Se S S Si Cu S Cu Cu S Cu Si S S S S Si Cu S Cu Cu S Cu Si S S S S Si Cu S Cu Cu S Cu Si S S S S Si Cu S Cu Cu S Cu Si S S S S Si Cu S Cu Cu S Cu Si S S S S Si Cu S Cu Cu S Cu Si S S S S Si Cu S Cu Cu S Cu Si S S S S Si Cu S Cu Cu S Cu Si S S", "substrate_atoms": 60, "positions_from_the_learned_potential_A": [[6.71, 8.29, 6.63], [2.92, 2.08, 6.63], [3.89, 4.42, 8.63], [0.11, 5.94, 8.64], [5.7, 0.88, 8.21], [1.9, 9.48, 8.21], [1.43, 2.34, 8.42], [5.22, 8.02, 8.43], [2.67, 1.67, 10.35], [6.48, 8.69, 10.35], [6.47, 3.44, 10.38], [2.68, 6.92, 10.39], [3.81, 9.5, 12.27], [0.02, 0.86, 12.27], [5.47, 6.21, 12.27], [1.68, 4.15, 12.27], [1.25, 7.36, 12.27], [5.04, 3.0, 12.27], [2.66, 6.83, 14.13], [6.44, 3.53, 14.13], [6.44, 8.71, 14.21], [2.66, 1.65, 14.21], [3.81, 4.32, 16.08], [0.02, 6.04, 16.08], [5.47, 1.03, 16.08], [1.68, 9.33, 16.08], [1.25, 2.18, 16.08], [5.04, 8.18, 16.08], [2.66, 1.65, 17.95], [6.44, 8.71, 17.95], [6.44, 3.53, 18.03], [2.66, 6.83, 18.03], [3.81, 9.5, 19.89], [0.02, 0.86, 19.89], [5.47, 6.21, 19.89], [1.68, 4.15, 19.89], [1.25, 7.36, 19.89], [5.04, 3.0, 19.89], [2.66, 6.83, 21.76], [6.44, 3.53, 21.76], [6.44, 8.71, 21.84], [2.66, 1.65, 21.84], [3.81, 4.32, 23.7], [0.02, 6.04, 23.7], [5.47, 1.03, 23.7], [1.68, 9.33, 23.7], [1.25, 2.18, 23.7], [5.04, 8.18, 23.7], [2.61, 1.75, 25.64], [6.55, 8.55, 25.56], [6.43, 3.52, 25.69], [2.8, 6.82, 25.81], [4.1, 9.79, 27.16], [0.19, 0.61, 27.58], [5.58, 6.14, 27.83], [1.96, 4.28, 27.98], [1.23, 7.6, 27.42], [5.04, 2.74, 27.43], [2.46, 8.38, 29.3], [6.58, 3.25, 29.23], [6.32, 3.07, 50.97], [2.26, 3.02, 50.87], [0.49, 3.89, 50.23], [4.31, 3.81, 50.2], [0.51, 5.63, 49.08], [2.4, 7.0, 49.05], [6.16, 6.93, 48.95], [0.47, 0.41, 48.82], [0.45, 4.31, 47.21], [4.41, 4.35, 47.14], [6.08, 3.06, 47.1], [2.5, 3.1, 47.05], [0.59, 0.52, 45.38], [0.4, 5.63, 45.29], [6.31, 6.92, 45.29], [6.12, 1.72, 45.26], [2.35, 2.99, 43.61], [0.44, 9.47, 43.54], [0.44, 4.29, 43.44], [6.14, 2.99, 43.37], [6.13, 6.89, 41.71], [6.3, 1.74, 41.69], [0.4, 0.45, 41.69], [0.59, 5.69, 41.6], [6.27, 3.11, 39.94], [2.29, 3.04, 39.85], [0.62, 4.33, 39.85], [4.23, 4.31, 39.82], [0.46, 5.58, 38.17], [2.33, 6.88, 38.1], [6.12, 6.88, 38.0], [0.46, 0.4, 37.93], [0.44, 4.3, 36.27], [4.41, 4.33, 36.25], [6.08, 3.04, 36.25], [2.48, 3.1, 36.16], [0.59, 0.49, 34.49], [0.39, 5.64, 34.43], [6.29, 6.94, 34.38], [6.12, 1.65, 34.44], [2.35, 2.99, 32.71], [0.5, 9.42, 32.6], [0.4, 4.33, 32.52], [6.17, 2.96, 32.61], [6.14, 6.38, 31.33], [6.23, 1.67, 30.92], [0.37, 0.42, 30.76], [0.61, 5.63, 30.65], [2.53, 8.25, 50.97], [6.05, 8.2, 50.87], [4.28, 9.07, 50.23], [0.52, 8.99, 50.2], [4.3, 0.45, 49.08], [6.19, 1.82, 49.05], [2.37, 1.75, 48.95], [4.26, 5.59, 48.82], [4.24, 9.5, 47.21], [0.62, 9.53, 47.14], [2.29, 8.24, 47.1], [6.29, 8.29, 47.05], [4.38, 5.7, 45.38], [4.19, 0.45, 45.29], [2.52, 1.74, 45.29], [2.34, 6.9, 45.26], [6.14, 8.17, 43.61], [4.23, 4.29, 43.54], [4.23, 9.47, 43.44], [2.35, 8.17, 43.37], [2.34, 1.71, 41.71], [2.51, 6.92, 41.69], [4.19, 5.63, 41.69], [4.38, 0.51, 41.6], [2.48, 8.29, 39.94], [6.08, 8.22, 39.85], [4.41, 9.51, 39.85], [0.44, 9.49, 39.82], [4.25, 0.4, 38.17], [6.12, 1.7, 38.1], [2.33, 1.7, 38.0], [4.24, 5.58, 37.93], [4.23, 9.48, 36.27], [0.62, 9.51, 36.25], [2.29, 8.22, 36.25], [6.27, 8.28, 36.16], [4.38, 5.68, 34.49], [4.17, 0.43, 34.39], [2.5, 1.74, 34.39], [2.34, 6.85, 34.43], [6.12, 8.18, 32.7], [4.3, 4.27, 32.59], [4.18, 9.61, 32.38], [2.42, 8.15, 32.59], [2.44, 1.26, 31.24], [2.38, 6.78, 30.97], [4.1, 5.53, 30.69], [4.46, 0.53, 30.49]], "relaxed_positions_A": [[6.71, 8.29, 6.63], [2.92, 2.08, 6.63], [3.89, 4.42, 8.63], [0.11, 5.94, 8.64], [5.7, 0.88, 8.21], [1.9, 9.48, 8.21], [1.43, 2.34, 8.42], [5.22, 8.02, 8.43], [2.67, 1.67, 10.35], [6.48, 8.69, 10.35], [6.47, 3.44, 10.38], [2.68, 6.92, 10.39], [3.81, 9.5, 12.27], [0.02, 0.86, 12.27], [5.47, 6.21, 12.27], [1.68, 4.15, 12.27], [1.25, 7.36, 12.27], [5.04, 3.0, 12.27], [2.66, 6.83, 14.13], [6.44, 3.53, 14.13], [6.44, 8.71, 14.21], [2.66, 1.65, 14.21], [3.81, 4.32, 16.08], [0.02, 6.04, 16.08], [5.47, 1.03, 16.08], [1.68, 9.33, 16.08], [1.25, 2.18, 16.08], [5.04, 8.18, 16.08], [2.66, 1.65, 17.95], [6.44, 8.71, 17.95], [6.44, 3.53, 18.03], [2.66, 6.83, 18.03], [3.81, 9.5, 19.89], [0.02, 0.86, 19.89], [5.47, 6.21, 19.89], [1.68, 4.15, 19.89], [1.25, 7.36, 19.89], [5.04, 3.0, 19.89], [2.66, 6.83, 21.76], [6.44, 3.53, 21.76], [6.44, 8.71, 21.84], [2.66, 1.65, 21.84], [3.81, 4.32, 23.7], [0.02, 6.04, 23.7], [5.47, 1.03, 23.7], [1.68, 9.33, 23.7], [1.25, 2.18, 23.7], [5.04, 8.18, 23.7], [2.67, 1.74, 25.59], [6.6, 8.53, 25.53], [6.48, 3.53, 25.64], [2.87, 6.79, 25.8], [4.2, 9.81, 27.24], [0.26, 0.62, 27.6], [5.65, 6.13, 27.87], [2.06, 4.26, 28.11], [1.25, 7.53, 27.36], [5.08, 2.74, 27.37], [2.37, 8.41, 29.26], [6.59, 3.25, 29.19], [6.3, 3.09, 50.95], [2.25, 3.05, 50.85], [0.48, 3.91, 50.21], [4.29, 3.83, 50.18], [0.5, 5.65, 49.06], [2.38, 7.03, 49.03], [6.14, 6.95, 48.93], [0.46, 0.43, 48.81], [0.43, 4.34, 47.19], [4.39, 4.37, 47.13], [6.07, 3.08, 47.08], [2.48, 3.13, 47.03], [0.57, 0.54, 45.36], [0.39, 5.65, 45.28], [6.29, 6.94, 45.27], [6.11, 1.74, 45.25], [2.34, 3.01, 43.59], [0.43, 9.5, 43.52], [0.42, 4.32, 43.42], [6.12, 3.01, 43.36], [6.11, 6.92, 41.7], [6.29, 1.76, 41.67], [0.38, 0.48, 41.67], [0.58, 5.72, 41.58], [6.26, 3.13, 39.92], [2.28, 3.06, 39.84], [0.61, 4.35, 39.83], [4.22, 4.33, 39.81], [0.44, 5.6, 38.15], [2.32, 6.91, 38.08], [6.11, 6.91, 37.98], [0.44, 0.42, 37.92], [0.43, 4.33, 36.26], [4.39, 4.35, 36.23], [6.07, 3.07, 36.23], [2.47, 3.13, 36.14], [0.58, 0.51, 34.46], [0.37, 5.66, 34.39], [6.28, 6.96, 34.38], [6.11, 1.68, 34.42], [2.33, 3.0, 32.68], [0.47, 9.43, 32.58], [0.4, 4.33, 32.49], [6.15, 2.98, 32.57], [6.09, 6.4, 31.31], [6.21, 1.68, 30.91], [0.35, 0.42, 30.74], [0.57, 5.66, 30.62], [2.51, 8.27, 50.95], [6.04, 8.23, 50.85], [4.26, 9.09, 50.21], [0.5, 9.01, 50.18], [4.29, 0.47, 49.06], [6.17, 1.85, 49.03], [2.35, 1.77, 48.93], [4.25, 5.62, 48.81], [4.22, 9.52, 47.19], [0.61, 9.55, 47.13], [2.28, 8.26, 47.08], [6.27, 8.31, 47.03], [4.36, 5.72, 45.36], [4.18, 0.47, 45.28], [2.5, 1.76, 45.27], [2.32, 6.92, 45.25], [6.13, 8.19, 43.59], [4.21, 4.32, 43.52], [4.21, 9.5, 43.42], [2.34, 8.19, 43.36], [2.32, 1.74, 41.7], [2.5, 6.94, 41.67], [4.17, 5.66, 41.67], [4.36, 0.54, 41.58], [2.47, 8.31, 39.92], [6.07, 8.24, 39.84], [4.4, 9.53, 39.83], [0.43, 9.51, 39.81], [4.23, 0.42, 38.15], [6.11, 1.73, 38.08], [2.32, 1.72, 37.98], [4.23, 5.6, 37.92], [4.22, 9.51, 36.26], [0.6, 9.53, 36.23], [2.28, 8.25, 36.23], [6.26, 8.31, 36.14], [4.37, 5.69, 34.46], [4.16, 0.46, 34.37], [2.5, 1.77, 34.38], [2.33, 6.88, 34.41], [6.1, 8.2, 32.68], [4.27, 4.29, 32.54], [4.19, 9.61, 32.38], [2.4, 8.18, 32.55], [2.43, 1.26, 31.21], [2.34, 6.8, 30.94], [4.07, 5.57, 30.64], [4.45, 0.54, 30.46]], "largest_force_eV_per_A": 0.015}, "notes_on_the_results": {"warnings": ["K₂Se₃'s bare levels, and so the dipole, are those of its partly filled plane, and may be far from a real surface's. So may the line-up, where the crystals hardly bond.", "In r²SCAN's narrower gaps the two crystals' bands overlap, so charge that passes between them may make the offsets too small.", "The joined cell has rearranged, moving an atom of Se in K₂Se₃ by 1.6 Å, and another search could end elsewhere."]}, "run_times": ["structure search with the learned potential PET-MAD and D3 (156 atoms): 318 s on 16 vCPUs (AMD EPYC).", "r²SCAN+rVV10 potentials and edges of a bulk crystal in our DFT code, 2 runs (10 to 12 atoms): 11 to 14 s each on 16 vCPUs (AMD EPYC).", "HSE06 band edges of a bulk crystal in our DFT code, 2 runs (10 to 12 atoms): 18 to 19 s each on 16 vCPUs (AMD EPYC).", "r²SCAN+rVV10 relaxation of a slab in our DFT code, 3 runs (60 to 156 atoms): 42 to 315 s each on 16 vCPUs (AMD EPYC, Intel Xeon).", "r²SCAN+rVV10 single point of a slab in our DFT code, 3 runs (60 to 156 atoms): 60 to 313 s each on 16 vCPUs (Intel Xeon)."]}